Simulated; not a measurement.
{"material": "P4/nmm PrSF(001) on Fd-3m C(100)", "family": "junctions of semiconductors and insulators", "design": {"substrate": "C", "film": "PrSF", "fit": 1}, "method": "One abrupt interface between two stoichiometric slabs in vacuum, at 0 K, with the film strained to the substrate. Indices are on the axes of each space group's standard setting. Each crystal was relaxed beforehand in r²SCAN+rVV10 in VASP. The learned potential PET-MAD ranked its faces and endings, and with D3 chose the arrangement, and but for magnetic metals and some other magnets set the film's thinning and inner displacements and each slab's far face, which DFT holds as they are. r²SCAN+rVV10 in our DFT code (PAW, 480 eV, dipole correction) relaxed up to 6 Å on each side of the interface, and the same atoms of each slab alone, for up to three pairs of endings. The values are those of the pair with the highest work of separation less the cost of its two cuts, which is the potential's less what the bare slabs gain in DFT. A bare slab of diamond, Si, Ge or SiC is then run again, as a single point, from parallel and opposed spins on its atoms that lack a fourth neighbour. If that lowers it by over 0.02 J/m², the joined cell is run from the same start. The bare slab is also started with 2 µB on any atom that has only two neighbours, and relaxed from that. A cell that spin lowers by over 0.005 J/m², and leaves with a force of over 0.3 eV/Å, is relaxed again with it, and each cell's lowest state counts. That is done for the first pair of endings, and for any other that trails it by less than the first's bare slabs gain plus 0.15 J/m², and their ranking then counts each joined cell's gain too. Band edges are those of the unstrained bulk crystals in HSE06, plus any spin–orbit shift, lined up by the atoms' potentials in each slab's middle, and followed to the interface along any field there. The spin–orbit shifts of PrSF are from r²SCAN in VASP.", "check_against_measurements": {"summary": "The valence offsets were compared with published measurements on 103 pairs, whatever face was measured, and the conduction offsets on 40, many of them derived from measured gaps. They were 0.91 and 0.93 eV off (root mean square). Half of the valence offsets were within 0.38 eV, but 19 missed by over 1 eV, and the worst by 3.9 eV. Sorted afterwards, those with a face that is said to be made neutral by a partly filled plane, or with a warning of a field, did no better than predicting no change, and those with a gap of over 6 eV were about 1.2 eV off. The work and the dipole are unchecked. About a fifth of the library was added after this comparison: most of its magnets, ordered alloys and semimetals, every crystal of over 24 atoms, and those with Pr, Nd or a noble gas.", "properties": {"valence offset": {"bar": "missed, with a mean error in a change of 0.92 eV, against a bar of 0.35 and 1.76 for predicting no change", "least_change_taken_as_resolved": "0.95 eV"}, "conduction offset": {"bar": "missed, with a mean error in a change of 0.70 eV, against a bar of 0.35 and 1.42 for predicting no change", "least_change_taken_as_resolved": "0.95 eV"}}}, "known_limit": "Our DFT code often warns that a k-mesh, which is shifted off Γ, lacks the crystal's symmetry. For 107 bulk crystals with that warning, the HSE06 gaps were within 0.1 eV of VASP's. Its effect on the slabs is untested.", "warnings": ["The 4f electrons of Pr are held in the core, as for a trivalent atom, by pslibrary's PAW files with an added f projector that was set by agreement with VASP.", "In real PrSF, 4f levels can lie inside this gap, which may then be narrower, and neither code has them.", "Nothing tests how far the two crystals would react in time, or whether this interface could be grown. Other faces, endings or oxygen contents can give very different values."], "caution": "Some of these results are doubtful; see the notes after them.", "substrate": {"formula": "C", "space_group": "Fd-3m", "lattice_lengths_A": [3.559, 3.559, 3.559], "face": "(100)", "cells_in_the_ending": 1, "outer_planes_before_relaxing": "C, C at 0.9 Å, C at 1.8 Å, C at 2.7 Å", "hse06_gap_eV": 5.3, "r2scan_rvv10_gap_without_spin_orbit_coupling_eV": 4.34, "spin_orbit_coupling_included": false, "bare_ionisation_energy_eV": null, "bare_electron_affinity_eV": null}, "film": {"formula": "PrSF", "space_group": "P4/nmm", "lattice_lengths_A": [3.972, 3.972, 6.928], "face": "(001)", "cells_in_the_ending": 1, "outer_planes_before_relaxing": "S, Pr at 0.8 Å, F₂ at 2.4 Å", "on_the_relaxed_bare_face": "each element's outermost atom lies at a depth of 0.0 Å for S, 0.9 Å for Pr and 2.5 Å for F", "note": "The lattice lengths are the unstrained crystal's, and the bare levels the strained film's.", "hse06_gap_eV": 2.08, "r2scan_rvv10_gap_without_spin_orbit_coupling_eV": 1.63, "spin_orbit_coupling_included": true, "bare_ionisation_energy_eV": 6.92, "bare_electron_affinity_eV": 4.84}, "fit": "2 cells of PrSF(001) on 5 of C(100), with [1-10] along [01-3], in 31.7 Å² and 126 atoms; the film is strained by +0.2% and +0.2% in the plane and −0.1% along its normal", "values": {"valence_offset_eV": -1.45, "conduction_offset_eV": -4.68, "work_of_separation_J_per_m2": null, "shortest_distance_across_A": 1.77, "interface_dipole_eV": null, "alignment": "staggered (type II), with the lower conduction edge in PrSF and the higher valence edge in C"}, "standard_errors": {"valence_offset_eV": 0.2, "conduction_offset_eV": 0.2, "interface_dipole_eV": null}, "definitions": {"valence_offset_eV": "The film's valence edge less the substrate's.", "conduction_offset_eV": "The film's conduction edge less the substrate's.", "work_of_separation_J_per_m2": "The energy to part the interface into two relaxed slabs, with the film still strained.", "shortest_distance_across_A": "The shortest distance between an atom of the substrate and one of the film.", "interface_dipole_eV": "How far joining raises the film's levels against the substrate's, from where a common vacuum level puts them.", "standard_errors": "Rough allowances for tied endings, a field in a slab, charge in r²SCAN's bands or a semimetal's gap on the k-mesh. They aren't statistical, and leave out the method's own error."}, "search": ["C ends, before relaxing and in one cell of its face, in C, C at 0.9 Å, C at 1.8 Å, C at 2.7 Å", "PrSF ends, before relaxing and in one cell of its face, in S, Pr at 0.8 Å, F₂ at 2.4 Å", "the far face of C, away from the interface, is capped with hydrogen, which the count of atoms includes", "the potential has no spin, and was given La in place of Pr"], "other_endings": [], "bonding": "shortest distance across 1.77 Å (S–C, the film's atom first); contacts within 1.17 times their covalent radii and 0.7 Å of both atoms' shortest: S–C 9.5 per nm² at 1.77–1.96 Å, Pr–C 6.3 per nm² at 2.49–2.53 Å", "structure": {"cell_A": [[2.516, 5.033, 0.0], [-5.033, 2.516, 0.0], [0.0, 0.0, 48.0]], "symbols": "C C C C C C C C C C C C C C C C H H C C C C C C C C C C C C C C C C H H C C C C C C C C C C C C C C C C H H C C C C C C C C C C C C C C C C H H C C C C C C C C C C C C C C C C H H S Pr F F Pr S S Pr F F Pr S S Pr F F Pr S S Pr F F Pr S S Pr F F Pr S S Pr F F Pr S", "substrate_atoms": 90, "positions_from_the_learned_potential_A": [[-2.37, 3.78, 7.56], [-2.52, 2.52, 8.39], [-1.26, 2.52, 9.29], [-1.26, 3.77, 10.17], [-2.52, 3.77, 11.06], [-2.52, 2.52, 11.95], [-1.26, 2.52, 12.84], [-1.26, 3.77, 13.73], [-2.52, 3.77, 14.62], [-2.52, 2.52, 15.51], [-1.26, 2.52, 16.39], [-1.26, 3.79, 17.29], [-2.52, 3.77, 18.22], [-2.5, 2.53, 19.14], [-1.15, 2.53, 19.95], [-0.74, 3.78, 20.69], [-2.76, 3.78, 6.54], [-1.36, 3.77, 7.3], [-2.37, 6.29, 7.56], [-2.52, 5.03, 8.39], [-1.26, 5.03, 9.29], [-1.26, 6.29, 10.17], [-2.52, 6.29, 11.06], [-2.52, 5.03, 11.95], [-1.26, 5.03, 12.84], [-1.26, 6.29, 13.73], [-2.52, 6.29, 14.62], [-2.52, 5.03, 15.51], [-1.26, 5.03, 16.39], [-1.26, 6.29, 17.29], [-2.52, 6.26, 18.18], [-2.53, 5.01, 19.12], [-1.19, 5.05, 19.98], [-1.27, 6.25, 20.85], [-2.76, 6.29, 6.54], [-1.36, 6.29, 7.3], [0.15, 1.26, 7.56], [2.51, 5.03, 8.39], [-3.78, 2.52, 9.29], [-3.77, 3.77, 10.17], [-0.0, 1.26, 11.06], [0.0, 0.0, 11.95], [-3.77, 2.52, 12.84], [-3.77, 3.77, 13.73], [-0.0, 1.26, 14.62], [0.0, 0.0, 15.51], [-3.77, 2.52, 16.39], [-3.77, 3.76, 17.29], [-0.0, 1.24, 18.14], [-2.54, 7.48, 19.04], [-3.83, 2.49, 20.03], [-4.19, 3.77, 20.77], [-0.25, 1.26, 6.54], [-3.88, 3.77, 7.3], [0.15, 3.78, 7.56], [-0.01, 2.52, 8.39], [1.26, 2.52, 9.29], [1.26, 3.77, 10.17], [-0.0, 3.77, 11.06], [-0.0, 2.52, 11.95], [1.26, 2.52, 12.84], [1.26, 3.77, 13.73], [-0.0, 3.77, 14.62], [-0.0, 2.52, 15.51], [1.26, 2.52, 16.39], [1.26, 3.77, 17.27], [0.01, 3.8, 18.14], [0.01, 2.5, 18.95], [1.18, 2.5, 19.96], [0.73, 3.79, 20.67], [-0.25, 3.78, 6.54], [1.15, 3.77, 7.3], [-2.37, 1.26, 7.56], [-0.01, 5.03, 8.39], [1.26, 5.03, 9.29], [-1.26, 1.26, 10.17], [-0.0, 6.29, 11.06], [-0.0, 5.03, 11.95], [1.26, 5.03, 12.84], [-1.26, 1.26, 13.73], [-0.0, 6.29, 14.62], [-0.0, 5.03, 15.51], [1.26, 5.03, 16.39], [-1.26, 1.26, 17.27], [-2.51, 1.29, 18.17], [0.02, 5.12, 19.02], [1.25, 5.04, 19.96], [-0.76, 1.28, 20.77], [-0.25, 6.29, 6.54], [-1.36, 1.26, 7.3], [-3.5, 3.03, 41.46], [-2.25, 5.54, 40.54], [0.9, 2.39, 38.9], [-1.61, 3.65, 38.9], [-3.51, 3.02, 37.27], [-2.25, 5.54, 36.41], [-3.5, 3.03, 34.33], [-2.25, 5.54, 33.49], [0.9, 2.4, 31.91], [-1.62, 3.66, 31.91], [-3.5, 3.03, 30.33], [-2.25, 5.54, 29.48], [-3.5, 3.03, 27.41], [-2.24, 5.56, 26.57], [0.93, 2.42, 24.87], [-1.65, 3.66, 24.89], [-3.48, 3.13, 23.21], [-2.16, 5.87, 22.33], [0.27, 4.28, 41.46], [-0.99, 1.76, 40.54], [-0.36, 6.17, 38.9], [2.16, 4.91, 38.9], [0.27, 4.28, 37.27], [-0.99, 1.77, 36.41], [0.27, 4.28, 34.33], [-0.99, 1.77, 33.49], [-0.36, 6.17, 31.91], [2.16, 4.91, 31.91], [0.27, 4.28, 30.33], [-0.99, 1.77, 29.48], [0.27, 4.28, 27.41], [-0.99, 1.75, 26.57], [-0.35, 6.15, 24.94], [2.18, 4.9, 24.92], [0.17, 4.22, 23.33], [-1.14, 1.56, 22.53]], "relaxed_positions_A": [[-2.37, 3.78, 7.56], [-2.52, 2.52, 8.39], [-1.26, 2.52, 9.29], [-1.26, 3.77, 10.17], [-2.52, 3.77, 11.06], [-2.52, 2.52, 11.95], [-1.26, 2.52, 12.84], [-1.26, 3.77, 13.73], [-2.52, 3.77, 14.62], [-2.52, 2.52, 15.51], [-1.26, 2.52, 16.39], [-1.26, 3.78, 17.29], [-2.51, 3.77, 18.22], [-2.5, 2.53, 19.15], [-1.15, 2.54, 19.97], [-0.82, 3.78, 20.81], [-2.76, 3.78, 6.54], [-1.36, 3.77, 7.3], [-2.37, 6.29, 7.56], [-2.52, 5.03, 8.39], [-1.26, 5.03, 9.29], [-1.26, 6.29, 10.17], [-2.52, 6.29, 11.06], [-2.52, 5.03, 11.95], [-1.26, 5.03, 12.84], [-1.26, 6.29, 13.73], [-2.52, 6.29, 14.62], [-2.52, 5.03, 15.51], [-1.26, 5.03, 16.39], [-1.26, 6.29, 17.3], [-2.52, 6.26, 18.18], [-2.51, 5.0, 19.12], [-1.2, 5.03, 20.01], [-1.29, 6.26, 20.91], [-2.76, 6.29, 6.54], [-1.36, 6.29, 7.3], [0.15, 1.26, 7.56], [2.51, 5.03, 8.39], [-3.78, 2.52, 9.29], [-3.77, 3.77, 10.17], [-0.0, 1.26, 11.06], [0.0, 0.0, 11.95], [-3.77, 2.52, 12.84], [-3.77, 3.77, 13.73], [0.0, 1.26, 14.62], [0.0, 0.0, 15.51], [-3.77, 2.52, 16.39], [-3.76, 3.76, 17.29], [0.0, 1.24, 18.14], [-2.52, 7.5, 19.04], [-3.83, 2.5, 20.02], [-4.2, 3.78, 20.78], [-0.25, 1.26, 6.54], [-3.88, 3.77, 7.3], [0.15, 3.78, 7.56], [-0.01, 2.52, 8.39], [1.26, 2.52, 9.29], [1.26, 3.77, 10.17], [-0.0, 3.77, 11.06], [0.0, 2.52, 11.95], [1.26, 2.52, 12.84], [1.26, 3.77, 13.73], [0.0, 3.77, 14.62], [0.0, 2.52, 15.51], [1.26, 2.52, 16.39], [1.26, 3.77, 17.28], [0.0, 3.8, 18.15], [0.01, 2.52, 18.97], [1.18, 2.49, 19.92], [0.89, 3.76, 20.71], [-0.25, 3.78, 6.54], [1.15, 3.77, 7.3], [-2.37, 1.26, 7.56], [-0.01, 5.03, 8.39], [1.26, 5.03, 9.29], [-1.26, 1.26, 10.17], [-0.0, 6.29, 11.06], [0.0, 5.03, 11.95], [1.26, 5.03, 12.84], [-1.26, 1.26, 13.73], [0.0, 6.29, 14.62], [0.0, 5.03, 15.51], [1.26, 5.03, 16.39], [-1.26, 1.26, 17.28], [-2.51, 1.29, 18.19], [0.01, 5.1, 19.06], [1.27, 5.05, 19.96], [-0.79, 1.29, 20.77], [-0.25, 6.29, 6.54], [-1.36, 1.26, 7.3], [-3.76, 3.11, 41.26], [-2.5, 5.62, 40.33], [0.65, 2.48, 38.69], [-1.87, 3.74, 38.69], [-3.76, 3.11, 37.07], [-2.5, 5.63, 36.2], [-3.76, 3.11, 34.13], [-2.5, 5.63, 33.29], [0.65, 2.48, 31.71], [-1.87, 3.74, 31.71], [-3.76, 3.11, 30.13], [-2.5, 5.63, 29.28], [-3.76, 3.11, 27.21], [-2.51, 5.65, 26.38], [0.71, 2.53, 24.72], [-1.9, 3.74, 24.76], [-3.69, 3.16, 23.14], [-2.68, 6.04, 21.99], [0.02, 4.37, 41.26], [-1.24, 1.85, 40.33], [-0.61, 6.25, 38.69], [1.91, 4.99, 38.69], [0.01, 4.37, 37.07], [-1.24, 1.85, 36.2], [0.02, 4.37, 34.13], [-1.24, 1.85, 33.29], [-0.61, 6.26, 31.71], [1.9, 5.0, 31.71], [0.02, 4.37, 30.13], [-1.24, 1.85, 29.28], [0.02, 4.37, 27.21], [-1.23, 1.82, 26.35], [-0.7, 6.19, 24.73], [1.96, 5.0, 24.85], [-0.16, 4.34, 23.19], [-1.23, 1.61, 22.53]], "largest_force_eV_per_A": 0.189}, "spins_of_the_dangling_bonds": ["from a start with parallel spins, and in our DFT code's spheres, the 5 atoms with dangling bonds on C's joining face keep 0.16 to 0.64 µB, of both signs, when it's bare, and next to none in the joined cell", "spin on the dangling bonds of its joining face lowers C's bare slab by 0.17 J/m², once it's relaxed again", "starting the dangling bonds with spin lowers the joined cell by next to nothing"], "notes_on_the_results": {"warnings": ["Alone, the slab of C has states deep in its gap, as a face that isn't fully reconstructed does. Its bare levels, the dipole and the work may therefore be far from a real surface's, and so may the line-up where the crystals hardly bond.", "In r²SCAN's narrower gaps the two crystals' bands overlap, so charge that passes between them may make the offsets too small.", "The dangling bonds' spins were started only in the collinear ways that the method names, on structures that were found without them. r²SCAN often favours magnetism too much, and the real face may have none.", "The bare face of C has an atom with only two neighbours. Such an atom's two spins can lie parallel or paired at nearly the same energy, with quite different levels."], "why_null": "Values of bare_ionisation_energy_eV, bare_electron_affinity_eV, work_of_separation_J_per_m2 and interface_dipole_eV that aren't known to be sound are left out."}, "run_times": ["structure search with the learned potential PET-MAD and D3 (126 atoms): 492 s on 16 vCPUs (AMD EPYC).", "r²SCAN+rVV10 potentials and edges of a bulk crystal in our DFT code, 2 runs (2 to 6 atoms): 6 to 7 s each on 16 vCPUs (AMD EPYC, Intel Xeon).", "HSE06 band edges of a bulk crystal in our DFT code (2 atoms): 4 s on 16 vCPUs (AMD EPYC).", "HSE06 band edges of a bulk crystal in our DFT code (6 atoms): 21 s on 16 vCPUs (Intel Xeon).", "r²SCAN+rVV10 relaxation of a slab in our DFT code, 4 runs (36 to 126 atoms): 71 to 852 s each on 16 vCPUs (AMD EPYC, Intel Xeon).", "r²SCAN+rVV10 single point of a slab in our DFT code, 3 runs (36 to 126 atoms): 19 to 130 s each on 16 vCPUs (Intel Xeon).", "r²SCAN+rVV10 single point of a slab, from further starts of its spins, in our DFT code, 6 runs (90 to 126 atoms): 36 to 95 s each on 16 vCPUs (AMD EPYC).", "r²SCAN+rVV10 relaxation of a slab, from further starts of its spins, in our DFT code, 5 runs (90 atoms): 249 to 2,429 s each on 16 vCPUs (AMD EPYC, Intel Xeon).", "HSE06 band edges of C, at listed points and over the zone, in our DFT code (2 atoms): 6 s on 16 vCPUs (AMD EPYC).", "HSE06 band edges of PrSF, at listed points and over the zone, in our DFT code (6 atoms): 8 s on 16 vCPUs (Intel Xeon)."]}